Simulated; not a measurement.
{"formula": "Tl2Lu3Cu5S8", "space_group": "Cm", "property": "orbital make-up of the electronic states", "method": {"name": "r²SCAN, with Löwdin's projections of the states", "program": "our DFT code", "known_error": "In our tests on 61 crystals, our DFT code and VASP agreed within 0.05 eV on a centre and 1 point on a share nine times in ten, but another choice of orbitals often changes a share by 10 to 60% of itself, and typically moves a centre by 0.1 eV, or by 0.3 for an early metal's d and 0.7 for a metal's p."}, "notes": ["Our DFT code projects the states on free atoms' orbitals, made orthogonal by Löwdin's method, and our own script averages over energy, so counts and shares are approximate.", "A shell's centre is the mean energy of the middle 80% of its filled states, over all its element's atoms, and its marks are the means around their 10% and 90% points. Its count includes its share of the bonds, so a formally empty shell has one too.", "Energies are from the valence-band top, and states are counted down to −12 eV, or −17 for Tl 6s, Tl 6p, Lu 5d and S 3p. A shell may have gaps between its marks, so its centre is a mean and needn't be a level. Weight in a distant band can pull a mark far out, and the centre too.", "The shares of the highest filled and the lowest empty state are means over any states that are degenerate with them. Those within 0.3 eV can differ, since a flatter band nearby can outweigh that state.", "The rest of the states lies in shells that aren't named, such as most elements' outer s, or in no orbital, as between the atoms. Most metals' empty p shells aren't projected on, so their neighbours' counts and shares take in part of that weight.", "The d shell of Lu is wide enough to take in part of the neighbours' states, so its weight in the filled states can be too high.", "r²SCAN puts Lu's filled 4f levels too high, so their centre is too shallow.", "These states are calculated without spin–orbit coupling, which would split Lu 4f and Tl 6p.", "The remaining notes are on the crystal's structure and ground state.", "r²SCAN puts Cu's and Ag's filled d levels too high, so such a compound's gap is typically 0.6 to 1.1 eV too narrow, and can close."], "structure": {"cell": {"a": 13.742, "b": 3.867, "c": 14.298, "beta": 111.56}, "sites": [["Tl", "2a", 0, 0, 0], ["Tl", "2a", 0.3737, 0, 0.5874], ["Lu", "2a", 0.0387, 0, 0.415], ["Lu", "2a", 0.1769, 0, 0.8008], ["Lu", "2a", 0.3354, 0, 0.1812], ["Cu", "2a", 0.3931, 0, 0.7934], ["Cu", "2a", 0.5866, 0, 0.2528], ["Cu", "2a", 0.6562, 0, 0.6054], ["Cu", "2a", 0.713, 0, 0.9956], ["Cu", "2a", 0.7861, 0, 0.3435], ["S", "2a", 0.0612, 0, 0.6048], ["S", "2a", 0.308, 0, 0.9911], ["S", "2a", 0.3881, 0, 0.3812], ["S", "2a", 0.5682, 0, 0.8435], ["S", "2a", 0.6776, 0, 0.4381], ["S", "2a", 0.6968, 0, 0.1607], ["S", "2a", 0.7984, 0, 0.7579], ["S", "2a", 0.9858, 0, 0.2155]], "relaxed_in": "r²SCAN", "starting_structure": "a guess, made by putting other elements into another crystal's structure, and relaxing or resizing it with learned potentials"}, "values": {"filled_shells": {"Tl 6s": {"electrons_per_atom": 1.9, "centre_eV": -4.98, "lower_mark_eV": -6.9, "upper_mark_eV": -1.9}, "Tl 6p": {"electrons_per_atom": 1.0, "centre_eV": null, "lower_mark_eV": null, "upper_mark_eV": -1.5}, "Lu 5d": {"electrons_per_atom": 2.0, "centre_eV": null, "lower_mark_eV": null, "upper_mark_eV": -1.4}, "Lu 4f": {"electrons_per_atom": 14.0, "centre_eV": -4.93, "lower_mark_eV": -5.0, "upper_mark_eV": -4.8}, "Cu 3d": {"electrons_per_atom": 9.7, "centre_eV": -2.19, "lower_mark_eV": -4.0, "upper_mark_eV": -1.0}, "S 3p": {"electrons_per_atom": 4.8, "centre_eV": -3.76, "lower_mark_eV": -5.8, "upper_mark_eV": -1.1}}, "shares_within_0.3_eV_of_the_valence_band_top_percent": {"S 3p": 47, "Cu 3d": 44, "Lu 5d": 2, "Tl 6s": 2, "Tl 6p": 1, "the rest": 3}, "shares_within_0.3_eV_of_the_conduction_band_bottom_percent": {"Tl 6p": 38, "Lu 5d": 27, "S 3p": 9, "Cu 3d": 5, "the rest": 21}, "shares_of_the_highest_filled_state_percent": {"S 3p": 52, "Cu 3d": 45, "Lu 5d": 1, "Tl 6p": 1, "the rest": 1}, "shares_of_the_lowest_empty_state_percent": {"Lu 5d": 40, "Tl 6p": 14, "S 3p": 9, "Cu 3d": 6, "the rest": 31}}, "ground_state": {"method": "r²SCAN", "program": "our DFT code", "energy_above_hull_meV_per_atom": 0, "magnetic_order": "none"}, "notes_on_the_results": {"notes": ["Part of Tl 6p lies far down, among the s bands, which pull its lower mark down to −13.6 eV, and can pull its centre too, which comes out at −5.41 eV, so neither is given as a value.", "Part of Lu 5d lies far down, among the s bands, which pull its lower mark down to −13.5 eV, and can pull its centre too, which comes out at −4.92 eV, so neither is given as a value."]}, "run_times": {"this_property": ["Our DFT code, r²SCAN single point with density of states (18 atoms, 7×7×7 k-mesh, 15×15×15 k-mesh for the density of states): 19 min on 16 vCPUs (Intel Xeon)."]}}